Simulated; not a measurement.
{"property": "energy of slip along a plane", "host": "GaSb", "host_structure": "zinc-blende", "slip": "slip by 1/6[1 1 -2] on (1 1 1), in the glide set", "condition": "10×10²⁰ free holes per cm³", "series": ["The slip by 1/6[1 1 -2] on (1 1 1), in the glide set in zinc-blende GaSb, by free carriers"], "definition": "It's the generalised stacking-fault energy: the excess over the perfect crystal, for each unit of area, as the crystal above a plane slips on that below. Its highest value is the unstable fault energy, and isn't a dislocation's Peierls barrier. On the straight path the atoms and the cell relax only along the normal. No atom relaxes along the vector, and the plane keeps its smallest cell, so a lower route may exist. The carriers have a uniform background of opposite charge in place of dopants, in the neutral crystal's lattice. The smearing weakens their binding, and a deep level can draw only on the carriers of this short cell.", "method": "r²SCAN, with plane waves and PAW, in a leaning periodic cell of 12 atoms with no vacuum, and one slip plane in its 21 Å. The learned potential PET-MAD mapped 99 shifts, up to 0.9 Å to either side of the straight path, in the unstrained neutral crystal. It found no route over 4% lower, and r²SCAN's top fell by under 2% when it was shaken and freed sideways. The plane waves faded out smoothly about a cutoff of 360 eV, with Gaussian smearing of 0.1 eV, and energies are taken to zero width. It was relaxed on 9×9×1 k-points, and its energy is on 19×19×2. The DFT code's search for lower electronic states ran on each final structure, and included magnetic ones. HSE06, PBEsol and LDA repeated the highest points and the end as single points on r²SCAN's structures, at 300, 300 and 300 eV. The structures were scaled by 0.997 for PBEsol and 0.986 for LDA, which brings the pure host to that functional's own volume. HSE06 took the coarser mesh, and its energies add r²SCAN's change from that to the finer one. There is no spin–orbit coupling, and no vibration or temperature. Neighbours are listed out to 3.24 Å, or to 1.22 times the nearest one's distance if that is more.", "known_errors": "The energy of slip hasn't been checked against measurements. Cells half as long again moved six curves' tops by 0.3% on average. A search on a wider grid, with about four times the points, found no lower unbroken path for any of 20 curves drawn at random. The effect of strain or of carriers hasn't been checked against measurements.", "doubts": ["Some of these results are doubtful; see the notes after them."], "geometry_r2SCAN": {"vector_in_the_printed_cells_ang": [2.168, 1.252, 0.0], "its_length_ang": 2.504, "gap_between_the_atomic_planes_ang": 0.885}, "straight_path": {"highest_energy_mJ_per_m2": {"r2SCAN": 882, "HSE06": 854, "PBEsol": 866, "LDA": 921}, "agreement": "The methods agree on the sign. They span 67, or 8% of their mean size.", "its_share_of_the_vector": 0.5, "steepest_slope_r2SCAN_GPa": 11.6, "curve_r2SCAN": {"share_of_the_vector": [0.1, 0.2, 0.3, 0.4, 0.5, 0.6, 0.7, 0.8, 0.9, 1.0], "energy_mJ_per_m2": [163, 446, 685, 831, 882, 842, 705, 475, 200, 43.4], "restoring_stress_GPa": [10.53, 11.12, 7.94, 3.97, 0.22, -3.53, -7.57, -10.77, -10.33, 0.0], "expansion_along_the_normal_ang": [0.1, 0.19, 0.27, 0.33, 0.36, 0.34, 0.28, 0.2, 0.12, 0.07], "shortest_distance_across_the_plane_ang": ["Sb–Ga 2.58", "Sb–Ga 2.55", "Sb–Ga 2.55", "Sb–Ga 2.55", "Sb–Ga 2.55", "Sb–Ga 2.55", "Sb–Ga 2.55", "Sb–Ga 2.56", "Sb–Ga 2.58", "Sb–Ga 2.66"]}, "at_the_highest_point_r2SCAN": {"on_the_coarser_mesh_mJ_per_m2": 872, "nearest_inequivalent_atoms": [{"element": "Sb", "height_ang": -4.19, "neighbours_ang": "3 Ga at 2.647, 1 Ga at 2.670", "bader_charge_e": -0.32}, {"element": "Ga", "height_ang": -3.33, "neighbours_ang": "3 Sb at 2.647, 1 Sb at 2.661", "bader_charge_e": 0.41}, {"element": "Sb", "height_ang": -0.67, "neighbours_ang": "2 Ga at 2.550, 1 Ga at 2.661", "bader_charge_e": -0.37}, {"element": "Ga", "height_ang": 0.67, "neighbours_ang": "2 Sb at 2.550, 1 Sb at 2.616", "bader_charge_e": 0.39}, {"element": "Sb", "height_ang": 3.29, "neighbours_ang": "1 Ga at 2.616, 3 Ga at 2.656", "bader_charge_e": -0.33}, {"element": "Ga", "height_ang": 4.17, "neighbours_ang": "1 Sb at 2.643, 3 Sb at 2.656", "bader_charge_e": 0.4}], "cell_ang": [[4.336, 0.0, 0.0], [2.168, 3.755, 0.0], [1.084, 0.626, 21.6]], "atoms_ang": ["Ga 2.168 1.252 0.325", "Sb 2.168 1.252 2.984", "Ga 4.336 2.504 3.850", "Sb 4.336 2.504 6.519", "Ga 6.504 3.755 7.378", "Sb 6.504 3.755 10.039", "Ga 3.252 1.878 11.381", "Sb 3.252 1.878 13.997", "Ga 5.420 3.129 14.884", "Sb 5.420 3.129 17.527", "Ga 1.084 0.626 18.404", "Sb 1.084 0.626 21.054"]}}, "energy_at_the_straight_path's_end_mJ_per_m2": {"r2SCAN": 43.4, "PBEsol": 40.3, "LDA": 42.3}, "perfect_crystal_r2SCAN": {"space_group": "F-43m (216)", "unstrained_cell_to_which_the_indices_refer": {"a_ang": 6.132, "b_ang": 6.132, "c_ang": 6.132, "alpha": 90.0, "beta": 90.0, "gamma": 90.0}, "bulk_modulus_at_fixed_shape_and_sites_GPa": 54, "unstrained_gap_eV": 0.42, "atoms": [{"element": "Ga", "neighbours_ang": "4 Sb at 2.655", "bader_charge_e": 0.39}, {"element": "Sb", "neighbours_ang": "4 Ga at 2.655", "bader_charge_e": -0.33}]}, "notes_on_the_results": {"doubts": ["In HSE06 the DFT code warned of gap_may_close. That is a numerical caution on a cell with little or no gap, and not a finding."]}, "run_times": ["r²SCAN relaxation of the perfect crystal, in the DFT code (2 atoms): 9 s on 8 vCPUs (AMD EPYC).", "a search of paths of slip on the learned potential PET-MAD (8 atoms): 16 s on 16 vCPUs (AMD EPYC).", "r²SCAN single points of the perfect crystal, in the DFT code (12 atoms): 118 s on 8 vCPUs (Intel Xeon).", "r²SCAN relaxations and single points along a slip, in the DFT code, 2 runs (12 atoms): 132 to 1,055 s each on 16 vCPUs (AMD EPYC, AMD EPYC 9755).", "HSE06 single points on r²SCAN's structures, in the DFT code (12 atoms): 475 s on 16 vCPUs (Intel Xeon).", "PBEsol search for the perfect crystal's volume, in the DFT code (2 atoms): 5 s on 8 vCPUs (AMD EPYC).", "PBEsol single points on r²SCAN's structures, in the DFT code (12 atoms): 56 s on 16 vCPUs (AMD EPYC).", "LDA search for the perfect crystal's volume, in the DFT code (2 atoms): 4 s on 8 vCPUs (AMD EPYC).", "LDA single points on r²SCAN's structures, in the DFT code (12 atoms): 125 s on 16 vCPUs (AMD EPYC 9755)."]}